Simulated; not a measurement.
{"formula": "BaCuSbSe3", "space_group": "Pbam", "property": "effective masses", "method": {"name": "r²SCAN+rVV10 without spin–orbit coupling or phonons, as the bare bands' conductivity masses, averaged over each edge's carriers at 300 K", "program": "The DFT code and BoltzTraP2 26.3.1"}, "notes": ["A carrier's mass is the harmonic mean over directions.", "The distance to the next band is the least at one k-point, among the states within 0.1 eV of the edge.", "Spin–orbit coupling on its heavy atoms can change the masses markedly.", "The remaining notes are on the crystal's structure and ground state.", "r²SCAN+rVV10 puts Cu's and Ag's filled d levels too high, so such a compound's gap is typically 0.6 to 1.1 eV too narrow, and can close."], "caution": "Some of these results are doubtful; see the notes after them.", "values": {"electron_mass_mₑ": 0.45, "electron_masses_by_direction_mₑ": {"along c": 0.29, "along b": 0.42, "along a": 1.2}, "electron_density_of_states_mass_mₑ": 0.54, "effective_density_of_conduction_states_at_300_K_per_cm3": 1e+19, "conduction_bottom_at": "Γ", "distance_to_the_next_conduction_band_eV": 0.23, "hole_mass_mₑ": 2.5, "hole_masses_by_direction_mₑ": {"along b": 1.4, "along c": 2.5, "along a": 7.9}, "hole_density_of_states_mass_mₑ": 3.6, "effective_density_of_valence_states_at_300_K_per_cm3": 1.7e+20, "valence_top_at": "Γ", "distance_to_the_next_valence_band_eV": 0.0}, "structure": {"cell": {"a": 12.059, "b": 12.92, "c": 8.613}, "sites": [["Ba", "4g", 0.006, 0.1648, 0], ["Ba", "4h", 0.1663, 0.5172, 0.5], ["Cu", "8i", 0.2302, 0.3275, 0.243], ["Sb", "4g", 0.1976, 0.5372, 0], ["Sb", "4h", -0.0027, 0.218, 0.5], ["Se", "4g", 0.2376, 0.7374, 0], ["Se", "4h", 0.2166, 0.7635, 0.5], ["Se", "8i", 0.027, 0.3491, 0.274], ["Se", "8i", 0.1617, 0.9919, 0.217]], "relaxed_in": "r²SCAN+rVV10", "starting_structure": "a guess, made by putting other elements into another crystal's structure, and relaxing or resizing it with learned potentials"}, "ground_state": {"method": "r²SCAN+rVV10", "program": "dft", "energy_above_hull_meV_per_atom": 0, "magnetic_order": "none"}, "notes_on_the_results": {"notes": ["The gap of these bands, 0.91 eV, is well under HSE06's with spin–orbit coupling, 1.54, so a light band's mass is probably too light."], "on_the_method": {"known_error": "These bands' gap is far from HSE06's, which our tests don't cover, and a light band's mass can then be off by a factor of two or more."}}, "run_times": {"this_property": ["r²SCAN+rVV10 single point with band energies, 7 runs (48 atoms, 24 k-points): from 24 s (bands at 14 k-points) to 6.0 min (bands at 252 k-points) on 16 vCPUs, summing to 22 min.", "BoltzTraP2, band interpolation and Boltzmann transport (48 atoms, 17 bands, 357 irreducible k-points): 6 s on 4 vCPUs (Intel Xeon).", "Together these used 5.8 vCPU-hours."]}}